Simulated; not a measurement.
{"property": "binding of a point defect to a dislocation", "host": "Nb", "host_structure": "bcc", "dislocation": "1/2⟨111⟩ edge dislocation", "burgers_vector": "1/2⟨111⟩, 2.83 Å long", "line": "⟨112⟩", "glide_plane": "{110}", "defect": "Mo in place of Nb", "series": ["Substitutes for Nb, and its vacancy, at the 1/2⟨111⟩ edge dislocation in Nb, by defect", "Mo in place of Nb at the dislocations of Nb, by dislocation", "Substitutional Mo at the 1/2⟨111⟩ edge dislocation in bcc elements, by host"], "definition": "The defect's energy in the perfect crystal less that at its best place found at the core, each over the same cell without it, so that a positive value means attraction. The defect is defined by the atoms added and removed, and may take any shape.", "cell": "A periodic cell of 414 atoms, 8.0 Å long along the line, has two straight dislocations of opposite sign. Each lies 20 Å from the nearest other, and the cell was strained to cancel its mean normal stresses across the line, which leaves shear stresses of up to 0.2 GPa. One dislocation takes the defect.", "method": "Plane-wave PAW DFT in our DFT code, at 0 K, with no vibrations or spin–orbit coupling. Every run has a cutoff of 330 eV (the middle of its fade, and below the program's default for many elements) and Gaussian smearing of 0.25 eV. PBEsol relaxed the structures, at its own lattice. The values in r²SCAN and RPBE are single points on those, scaled to each one's own volume. Each supercell's energy follows our DFT code's search for lower electronic states, magnetic ones included. The reference is a perfect supercell of 216 atoms with the same length along the line. Forces are under 0.02 eV/Å, with the atoms over 11 Å across the line from the defect held, on a 1×1×2 k-mesh that is shifted by a quarter step. Half-shifted meshes of 2×2×8 and 3×3×8 in the two cells, run from the same moments with no new search, change PBEsol's binding by +0.00 eV, which is added to each method's value. They also decide between places within 0.08 eV.", "search": "At the core the learned potential PET-MAD made 47 relaxations, from unlike sites and from random leaps. DFT relaxed 6 structures: the lowest of those and some sites picked for their strain or bonding. The perfect crystal was searched likewise, with 1 in DFT.", "known_errors": "This kind of calculation narrowly missed its check against measurements. r²SCAN gave 9 of 13 bindings within a factor of 1.5 (median error 18%), while H in Al, N in Fe, O in Ta and Ag in Al were 36 to 70% too weak. Differences between like cases had 13 of 16 signs right, but a median error of 53%, where 50% was allowed. That covers only the hosts Al, Fe, Ni, Cu, Ag, Ta and W. In a test with embedded-atom potentials, this cell bound a vacancy 8% more strongly in W and 2% more strongly in Fe than a cell over twice as wide. In 5 DFT repeats, a line at least half as long again changed the binding by 0.015 eV (3%) on average. In 11 random cases, a search twice as wide and from another seed changed none by over 0.03 eV (3%). On nine bindings in Al, Cu, Mo and W, eight of them in smaller cells, r²SCAN in VASP differed by 0.012 eV (2%) on average, and by at most 0.035 eV (9%). On 27 in Al, Nb and Ta it differed by 0.029 eV (4%) on average, and most for Fe, whose moments differed too: by 0.12 eV (14%) in Ta, and by 0.23 eV in Nb, where our DFT code found no binding. In 58 tests of r²SCAN, PBEsol and RPBE on small cells, these settings gave forces within 0.5% of those at 600 eV with the default cores.", "doubts": ["Some of these results are doubtful; see the notes after them."], "binding_energy_eV": {"PBEsol": 0.01, "r²SCAN": 0.0, "RPBE": 0.01}, "agreement": "At least one is within 0.03 eV of zero, so the sign is unsure. They span 0.01 eV, or 150% of their mean size.", "by_place": {"about": "PBEsol's binding at each unlike place that it relaxed, on the relaxations' mesh, plus the finer meshes' change of the best place's binding. So the other rows can be 0.1 eV off.", "columns": ["x from the core's middle (Å)", "y", "the clean site's volume (% over the crystal's)", "nearest atoms", "binding (eV)"], "rows": [[-1.8, -0.7, -3.3, "9 Nb at 2.50–3.08 Å", 0.01], [2.4, -0.6, -2.9, "9 Nb at 2.51–3.13 Å", 0.01], [-2.7, -0.6, -2.6, "8 Nb at 2.52–3.09 Å", 0.0], [-0.9, -0.7, -3.5, "9 Nb at 2.50–3.04 Å", 0.0], [13.4, 0.0, 0.1, "14 Nb at 2.78–3.29 Å", -0.01, "between the dislocations"], [0.5, 1.9, 12.2, "10 Nb at 2.68–3.33 Å", -0.45]]}, "structures_in_PBEsol": {"about": "Of the main states. Atoms are given in Å from the guest, with z along the line, and at the core y normal to {110}. The crystal's nearest neighbours are 2.83 Å apart. A Löwdin charge depends on its basis, and suits only a comparison of the two places.", "clean_core": {"atoms_unlike_the_crystal's_by_common_neighbour_analysis_in_8.02_ang_of_line": {"other": 13}}, "at_the_core": {"ang_from_the_core's_middle": 1.9, "side": "the extra half-plane's (compressed)", "clean_site's_Voronoi_volume_percent_over_the_crystal's": -3.3, "nearest_atoms": "9 Nb at 2.50–3.08 Å", "ang_off_its_site": 0.04, "host_atoms_that_moved_over_0.3_bonds": 0, "Lowdin_charge_e": 0.08, "moment_added_to_the_cell_muB": 0.0, "atoms": ["Mo 0.00 0.00 0.00", "Nb 2.50 0.01 0.18", "Nb -2.52 0.31 0.07", "Nb 0.78 -2.35 -1.21", "Nb -0.84 0.12 -2.64", "Nb 0.04 2.45 1.33", "Nb 0.85 -0.01 2.68", "Nb -1.01 -2.27 1.45", "Nb -1.00 2.56 -1.29", "Nb 1.70 0.02 -2.57", "Nb -1.91 -2.21 -1.21", "Nb -1.70 0.23 2.71", "Nb 1.69 -2.40 1.45", "Nb 2.24 2.47 -1.19"]}, "in_the_perfect_crystal": {"nearest_atoms": "14 Nb at 2.79–3.28 Å", "ang_off_its_site": 0.0, "host_atoms_that_moved_over_0.3_bonds": 0, "Lowdin_charge_e": 0.09, "moment_added_to_the_cell_muB": 0.0, "atoms": ["Mo 0.00 0.00 0.00", "Nb -2.79 0.00 0.00", "Nb -0.93 -2.28 1.32", "Nb 0.93 -2.28 -1.32", "Nb -0.93 2.28 1.32", "Nb 2.79 0.00 0.00", "Nb 0.93 2.28 -1.32", "Nb 0.93 0.00 2.64", "Nb -0.93 0.00 -2.64", "Nb -1.89 -2.31 -1.34", "Nb 1.89 2.31 1.34", "Nb -1.89 2.32 -1.34", "Nb -1.89 0.00 2.68", "Nb 1.89 -2.31 1.34", "Nb 1.89 0.00 -2.68"]}}, "notes_on_the_results": {"doubts": ["The defect is hardly bound or is repelled, so the value is only that of the best place tried, 2 Å from the core's middle, and would tend to zero farther out."]}, "run_times": ["PBEsol relaxation of the host alone in the dipole's cell, with a search for lower electronic states, in our DFT code (414 atoms): 116 s on one H200.", "a search of a defect's sites and shapes, with the learned potential PET-MAD, 2 runs (216 to 414 atoms): 56 to 122 s each on 16 vCPUs (AMD EPYC, Intel Xeon).", "PBEsol relaxation of the defect in the dipole's cell, with a search for lower electronic states, in our DFT code, 6 runs (414 atoms): 84 to 91 s each on one H100.", "PBEsol single point of the host alone in the dipole's cell, on a finer mesh, in our DFT code (414 atoms): 38 s on one H200.", "PBEsol single point of the defect in the dipole's cell, on a finer mesh, in our DFT code, 3 runs (414 atoms): 32 to 34 s each on one H100.", "r²SCAN single point of the defect in the dipole's cell, with a search for lower electronic states, in our DFT code (414 atoms): 127 s on one H100.", "r²SCAN single point of the host alone in the dipole's cell, with a search for lower electronic states, in our DFT code (414 atoms): 129 s on one H200.", "RPBE single point of the defect in the dipole's cell, with a search for lower electronic states, in our DFT code (414 atoms): 71 s on one H100.", "RPBE single point of the host alone in the dipole's cell, with a search for lower electronic states, in our DFT code (414 atoms): 71 s on one H200.", "PBEsol relaxation of the host alone in the perfect supercell, with a search for lower electronic states, in our DFT code (216 atoms): 700 s on 16 vCPUs (AMD EPYC).", "PBEsol relaxation of the defect in the perfect supercell, with a search for lower electronic states, in our DFT code (216 atoms): 27 s on one H100.", "PBEsol single point of the host alone in the perfect supercell, on a finer mesh, in our DFT code (216 atoms): 21 s on one H100.", "PBEsol single point of the defect in the perfect supercell, on a finer mesh, in our DFT code (216 atoms): 20 s on one H100.", "r²SCAN single point of the defect in the perfect supercell, with a search for lower electronic states, in our DFT code (216 atoms): 40 s on one H100.", "r²SCAN single point of the host alone in the perfect supercell, with a search for lower electronic states, in our DFT code (216 atoms): 1,502 s on 16 vCPUs (AMD EPYC).", "RPBE single point of the defect in the perfect supercell, with a search for lower electronic states, in our DFT code (216 atoms): 26 s on one H100.", "RPBE single point of the host alone in the perfect supercell, with a search for lower electronic states, in our DFT code (216 atoms): 779 s on 16 vCPUs (AMD EPYC)."]}